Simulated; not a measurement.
{"property": "how strain changes a point defect's energies", "host": "zinc-blende InP", "formula": "InP", "defect": "an interstitial P", "symbol": "P_i", "method": "Plane-wave PAW DFT, in a supercell of 256 sites with one k-point away from Γ, Gaussian smearing of 0.01 eV and no symmetry, at 0 K and without vibrations, dispersion or spin–orbit coupling. Each charge starts from its own lowest site, structure and spin, which a search of many sites, rebonded shapes and random moves had found in r²SCAN and HSE06, without strain. Other low shapes or spins were tried again here, and any that came lower was taken. HSE06 relaxed the atoms to 0.005 eV/Å without strain, and to 0.01 at each strain of the series. DD-r²SCAN and r²SCAN each moved the atoms again, without strain. Each method has its own lattice and elastic constants, and its cutoff's middle is 390 eV in HSE06, 450 eV in DD-r²SCAN and 450 eV in r²SCAN. DD-r²SCAN is a dielectric-dependent global hybrid on r²SCAN, whose 10.3% of exact exchange is the inverse of r²SCAN's optical permittivity. Each relaxed cell was searched for lower electronic states, with an open shell's net spin held. A strained one starts from the unstrained structure and magnetic order, so another form may come lower under strain. Dipoles come from the stress less the perfect supercell's, averaged over the defect's own symmetry. Charged formation energies have Kumagai and Oba's correction, with r²SCAN's static permittivity and its slope in the strain. Their dipoles take the band edge's own slope, in place of the program's estimated offset.", "known_error": "Against measurements, and as a share of their mean size, HSE06 missed the volumes of 12 dopants in Si, Ge, GaAs and diamond by 20% on average, the pressure shifts of 16 levels in Si, Ge, GaAs and InP by 19%, and the traceless dipoles of 6 defects in Si and diamond by 26%, with every clear sign right. Most of those levels' shifts are largely the band's own. No other host was checked, and so no oxide or nitride.", "definitions": "Strain and stress are positive in tension. The conventional cell's a lies along x and its b in the plane of x and y, and tensors are listed as xx, yy, zz, yz, xz and xy. The elastic dipole is minus the formation energy's slope in the strain, with the atoms' chemical potentials fixed. The relaxation volume is that energy's slope in the pressure, where 1 Å³ is 6.24 meV/GPa. It's the crystal's change of volume at a fixed number of sites. An atom's listed neighbours are only its nearest, and may leave out bonds that are over about a tenth longer. A charged defect's values depend on where its electrons go, and have the Fermi level tied to the valence band's top unless they name the conduction band. Where a strain splits either edge, dipoles and slopes take its mean, while the series takes the highest valence state and the lowest conduction one. Under biaxial strain the crystal is a film on the named plane with a free face, and under uniaxial stress a bar along the named direction with free sides, both by linear elasticity. Slopes are for the printed orientation under each equivalent plane or direction. The series takes at each sign the one that lowers the energy most, as if the defect could turn. Each charge is oriented and turned by itself, so the difference of two charges' printed slopes needn't be a level's.", "notes": ["By the search it can also take the charge +3, at which it wasn't strained.", "At a biaxial strain of +2% in HSE06, the charge 0 may have changed its form, as an atom moved 0.35 Å."], "host_crystal": {"space_group": "F-43m", "a_b_c_Å": {"HSE06": [5.902, 5.902, 5.902], "DD-r²SCAN": [5.892, 5.892, 5.892], "r²SCAN": [5.907, 5.907, 5.907]}, "volume_per_atom_Å3": {"HSE06": 25.7, "DD-r²SCAN": 25.57, "r²SCAN": 25.76}, "bulk_modulus_GPa": {"HSE06": 69, "DD-r²SCAN": 71, "r²SCAN": 68}, "elastic_constants_in_HSE06_GPa": {"C11": 100, "C12": 54, "C44": 47}, "band_gap_eV": {"HSE06": 1.36, "DD-r²SCAN": 1.53, "r²SCAN": 1.03}, "gap_under_pressure_meV_per_GPa": {"HSE06": 88.5, "DD-r²SCAN": 87.7, "r²SCAN": 85.5}, "dipole_to_add_per_unit_charge_for_the_conduction_band_in_HSE06_eV": [6.1, 6.1, 6.1, 0.0, 0.0, 0.0]}, "states": [{"charge": 1, "net_spin_μB": 0, "structure_in_HSE06": {"point_group_within_0.04_Å": "m", "in_words": "One P lies between the sites, with 2 P at 2.23 Å and 1 In at 2.44 Å. One In has 3 P at 2.44 to 2.46 Å, and lies 1.05 Å from a site of In, which in the perfect crystal has 4 neighbours at a mean 2.56 Å. The host's other largest moves are P by 0.54 Å and P by 0.31 Å.", "nearest_atoms_Å": ["P -1.16 -0.27 0.27", "In 1.16 0.27 -0.27", "P -1.65 -1.09 -1.75", "P -1.65 1.74 1.09", "P 1.83 1.92 -1.92", "P 2.05 -1.35 1.35"]}, "Bader_charges_and_volumes_in_HSE06": "P -0.34 e and 22.2 Å³; In +0.90 e and 22.8 Å³; the perfect host's In +0.99 e and 21.4 Å³; the perfect host's P -0.99 e and 30.0 Å³", "elastic_dipole_eV": {"HSE06": [16.7, 6.3, 6.3, -2.7, 0.4, -0.4], "DD-r²SCAN": [17.0, 6.6, 6.6, -2.8, 0.4, -0.4], "r²SCAN": [16.5, 6.5, 6.5, -2.7, 0.4, -0.4]}, "relaxation_volume_Å3": {"HSE06": 22.6, "DD-r²SCAN": 22.6, "r²SCAN": 23.1}, "relaxation_volume_with_the_Fermi_level_at_the_conduction_band_Å3": {"HSE06": 36.8, "DD-r²SCAN": 36.7, "r²SCAN": 36.7}, "slopes_of_the_formation_energy": {"meV_per_%_of_biaxial_strain": {"(0 0 1), (0 1 0)": {"HSE06": -162, "DD-r²SCAN": -164, "r²SCAN": -159}, "(1 0 0)": {"HSE06": 52, "DD-r²SCAN": 54, "r²SCAN": 50}}, "meV_per_%_of_strain_under_uniaxial_stress": {"[1 1 0], [1 0 -1]": {"HSE06": -76, "DD-r²SCAN": -77, "r²SCAN": -75}, "[1 -1 0], [1 0 1]": {"HSE06": -84, "DD-r²SCAN": -85, "r²SCAN": -83}, "[0 1 1]": {"HSE06": 53, "DD-r²SCAN": 55, "r²SCAN": 52}, "[0 1 -1]": {"HSE06": -2, "DD-r²SCAN": -2, "r²SCAN": -2}}}}, {"charge": 0, "net_spin_μB": 1, "structure_in_HSE06": {"point_group_within_0.04_Å": "m", "in_words": "One P has 1 P at 2.13 Å and 3 In at 2.52 to 2.62 Å, and lies 0.91 Å from a site of P, which in the perfect crystal has 4 neighbours at a mean 2.56 Å. One P lies between the sites, with 1 P at 2.13 Å and 1 In at 2.45 Å. The host's other largest moves are In by 0.46 Å. The largest moments, in μB, are 0.47 on P and 0.18 on P.", "nearest_atoms_Å": ["P -0.03 0.75 0.75", "P 0.03 -0.75 -0.75", "In 2.22 -1.53 -1.52", "In 2.03 1.79 1.79", "In -1.23 1.84 -1.31", "In -1.23 -1.31 1.84"]}, "Bader_charges_and_volumes_in_HSE06": "P -0.71 e and 26.4 Å³; P -0.49 e and 25.3 Å³", "elastic_dipole_eV": {"HSE06": [11.2, 9.4, 9.4, 3.6, -2.8, -2.8], "DD-r²SCAN": [11.8, 9.7, 9.7, 3.9, -2.7, -2.7], "r²SCAN": [11.4, 9.4, 9.4, 3.7, -2.4, -2.4]}, "relaxation_volume_Å3": {"HSE06": 23.1, "DD-r²SCAN": 23.4, "r²SCAN": 23.7}, "slopes_of_the_formation_energy": {"meV_per_%_of_biaxial_strain": {"(0 0 1), (0 1 0)": {"HSE06": -106, "DD-r²SCAN": -109, "r²SCAN": -106}, "(1 0 0)": {"HSE06": -67, "DD-r²SCAN": -66, "r²SCAN": -63}}, "meV_per_%_of_strain_under_uniaxial_stress": {"[1 1 0], [1 0 1]": {"HSE06": -24, "DD-r²SCAN": -26, "r²SCAN": -28}, "[1 -1 0], [1 0 -1]": {"HSE06": -81, "DD-r²SCAN": -81, "r²SCAN": -77}, "[0 1 1]": {"HSE06": -70, "DD-r²SCAN": -72, "r²SCAN": -69}, "[0 1 -1]": {"HSE06": 4, "DD-r²SCAN": 6, "r²SCAN": 6}}}}, {"charge": -1, "net_spin_μB": 0, "structure_in_HSE06": {"point_group_within_0.04_Å": "2", "in_words": "One P lies between the sites, with 1 P at 2.17 Å and 2 In at 2.45 to 2.48 Å. A second has the same distances. A site of P, which in the perfect crystal has 4 neighbours at a mean 2.56 Å, is empty, with 4 In at 2.77 to 2.82 Å from its middle. The host's other largest moves are In by 0.35 Å and In by 0.35 Å.", "nearest_atoms_Å": ["P -0.18 0.57 0.92", "P -0.18 -0.57 -0.92", "In 1.95 -1.53 -1.68", "In 1.95 1.53 1.68", "In -1.20 1.50 -1.82", "In -1.20 -1.50 1.82"]}, "Bader_charges_and_volumes_in_HSE06": "P -0.71 e and 25.9 Å³; P -0.71 e and 25.9 Å³", "elastic_dipole_eV": {"HSE06": [9.8, 6.7, 13.4, -0.2, 0.0, 0.0], "DD-r²SCAN": [10.4, 7.1, 13.8, 0.0, 0.0, 0.0], "r²SCAN": [10.1, 6.9, 13.4, -0.1, 0.0, 0.0]}, "relaxation_volume_Å3": {"HSE06": 23.0, "DD-r²SCAN": 23.5, "r²SCAN": 23.8}, "relaxation_volume_with_the_Fermi_level_at_the_conduction_band_Å3": {"HSE06": 8.8, "DD-r²SCAN": 9.5, "r²SCAN": 10.1}, "slopes_of_the_formation_energy": {"meV_per_%_of_biaxial_strain": {"(0 0 1)": {"HSE06": -22, "DD-r²SCAN": -24, "r²SCAN": -24}, "(0 1 0)": {"HSE06": -161, "DD-r²SCAN": -164, "r²SCAN": -159}, "(1 0 0)": {"HSE06": -95, "DD-r²SCAN": -96, "r²SCAN": -94}}, "meV_per_%_of_strain_under_uniaxial_stress": {"[1 1 0], [1 -1 0]": {"HSE06": -11, "DD-r²SCAN": -12, "r²SCAN": -12}, "[1 0 -1], [1 0 1]": {"HSE06": -80, "DD-r²SCAN": -81, "r²SCAN": -79}, "[0 1 1]": {"HSE06": -45, "DD-r²SCAN": -48, "r²SCAN": -46}, "[0 1 -1]": {"HSE06": -49, "DD-r²SCAN": -47, "r²SCAN": -47}}}}], "levels": [{"transition": "(+1/0)", "above_the_valence_band_eV": {"HSE06": 1.0, "DD-r²SCAN": 0.97, "r²SCAN": 0.74}, "growth_of_its_distance_from_the_valence_band_meV_per_GPa": {"HSE06": 3, "DD-r²SCAN": 5, "r²SCAN": 4}, "growth_of_its_distance_from_the_conduction_band_meV_per_GPa": {"HSE06": 85, "DD-r²SCAN": 83, "r²SCAN": 81}}, {"transition": "(0/-1)", "notes": ["In r²SCAN it lies outside the gap."], "above_the_valence_band_eV": {"HSE06": 1.28, "DD-r²SCAN": 1.32, "r²SCAN": 1.04}, "growth_of_its_distance_from_the_valence_band_meV_per_GPa": {"HSE06": 0, "DD-r²SCAN": 1, "r²SCAN": 1}, "growth_of_its_distance_from_the_conduction_band_meV_per_GPa": {"HSE06": 89, "DD-r²SCAN": 87, "r²SCAN": 85}}], "agreement_of_the_methods": "Each of the defect's volumes and slopes has 3 methods. Of the 25 that aren't close to zero, they agree on every sign, and their range is a median 4% of the largest size. They agree on the order of the charges' volumes. With r²SCAN in a supercell of 512 sites with its own shape and k-point, the relaxation volume of the charge +1 is 23.1 Å³ against 23.1, which differs by 0% of the host's volume per atom. Its dipole's components change by up to 0.0 eV and its principal values by 0.0, of at most 16.5. With r²SCAN in a supercell of 512 sites with its own shape and k-point, the relaxation volume of the charge 0 is 23.7 Å³ against 23.7, which differs by 0% of the host's volume per atom. Its dipole's components change by up to 0.2 eV and its principal values by 0.3, of at most 15.9. With r²SCAN in a supercell of 512 sites with its own shape and k-point, the relaxation volume of the charge -1 is 23.7 Å³ against 23.8, which differs by 0% of the host's volume per atom. Its dipole's components change by up to 0.1 eV and its principal values by 0.1, of at most 13.4.", "series_in_HSE06": {"hydrostatic_pressure": {"volume_change_%": [-1.5, 0.0, 1.5], "pressure_GPa": [1.08, 0.0, -1.0], "band_gap_eV": [1.456, 1.364, 1.272], "charge_+1": {"change_in_formation_energy_meV": [148, 0, -145], "the_same_at_the_conduction_band_meV": [239, 0, -237], "mean_distance_from_P_to_its_2_nearest_P_Å": [2.223, 2.229, 2.236]}, "charge_0": {"change_in_formation_energy_meV": [152, 0, -148], "mean_distance_from_P_to_its_1_nearest_P_Å": [2.129, 2.129, 2.13]}, "charge_-1": {"change_in_formation_energy_meV": [150, 0, -148], "mean_distance_from_P_to_its_1_nearest_P_Å": [2.176, 2.174, 2.172]}, "(+1/0)_above_the_valence_band_eV": [1.005, 1.001, 0.998], "(0/-1)_above_the_valence_band_eV": [1.28, 1.282, 1.281], "notes": ["At +1.5%, (0/-1) lies in the conduction band, so the charge -1 isn't stable in the gap there, though the supercell holds it."]}, "biaxial_strain_on_(0 0 1)_unless_another_is_named": {"strain_%": [-2.0, -1.0, 0.0, 1.0, 2.0], "stress_GPa": [-2.05, -0.99, 0.0, 0.94, 1.82], "volume_change_per_unit_strain": 0.93, "band_gap_eV": [1.398, 1.384, 1.364, 1.24, 1.119], "rise_of_the_valence_top_beyond_its_mean_slope_meV": [75, 36, 0, 66, 127], "what_spin–orbit_coupling_would_add_to_that_rise_meV": [-3, -2, 0, -21, -28], "charge_+1": {"plane": ["(1 0 0)", "(1 0 0)", null, "(0 0 1)", "(0 0 1)"], "change_in_formation_energy_meV": [-40, -19, 0, -97, -199], "the_same_at_the_conduction_band_meV": [-7, 0, 0, -221, -445], "mean_distance_from_P_to_its_2_nearest_P_Å": [2.215, 2.222, 2.229, 2.232, 2.235]}, "charge_0": {"plane": ["(1 0 0)", "(1 0 0)", null, "(0 0 1)", "(0 0 1)"], "change_in_formation_energy_meV": [128, 65, 0, -115, -268], "mean_distance_from_P_to_its_1_nearest_P_Å": [2.129, 2.129, 2.129, 2.128, 2.11]}, "charge_-1": {"plane": ["(0 0 1)", "(0 0 1)", null, "(0 1 0)", "(0 1 0)"], "change_in_formation_energy_meV": [-67, -23, 0, -230, -463], "mean_distance_from_P_to_its_1_nearest_P_Å": [2.153, 2.162, 2.174, 2.175, 2.175]}, "(+1/0)_above_the_valence_band_eV": [1.169, 1.086, 1.001, 0.983, 0.932], "(0/-1)_above_the_valence_band_eV": [1.088, 1.193, 1.282, 1.167, 1.087], "notes": ["At -2%, the two levels of the charge 0 are in reverse order, so it isn't stable at any Fermi level there."]}, "uniaxial_stress_along_[1 1 0]_unless_another_is_named": {"strain_%": [-1.0, 0.0, 1.0], "stress_GPa": [-0.97, 0.0, 0.94], "volume_change_per_unit_strain": 0.46, "band_gap_eV": [1.339, 1.364, 1.302], "rise_of_the_valence_top_beyond_its_mean_slope_meV": [51, 0, 32], "what_spin–orbit_coupling_would_add_to_that_rise_meV": [-18, 0, -8], "charge_+1": {"direction": ["[0 1 1]", null, "[1 -1 0]"], "change_in_formation_energy_meV": [-4, 0, -56], "the_same_at_the_conduction_band_meV": [-29, 0, -118], "mean_distance_from_P_to_its_2_nearest_P_Å": [2.223, 2.229, 2.231]}, "charge_0": {"direction": ["[0 1 -1]", null, "[1 -1 0]"], "change_in_formation_energy_meV": [-5, 0, -86], "mean_distance_from_P_to_its_1_nearest_P_Å": [2.128, 2.129, 2.127]}, "charge_-1": {"direction": ["[1 1 0]", null, "[1 0 -1]"], "change_in_formation_energy_meV": [-46, 0, -114], "mean_distance_from_P_to_its_1_nearest_P_Å": [2.168, 2.174, 2.175]}, "(+1/0)_above_the_valence_band_eV": [1.0, 1.001, 0.97], "(0/-1)_above_the_valence_band_eV": [1.242, 1.282, 1.254]}}, "run_times": ["HSE06 relaxation and search for lower states of the perfect supercell, in the DFT code (256 atoms): 72 s on one H200.", "HSE06 relaxation and search for lower states, in the DFT code, 3 runs (257 atoms): 74 to 84 s each on one H200.", "HSE06 relaxations and searches for lower states under strain of the perfect supercell, in the DFT code, 8 runs (256 atoms): 112 to 225 s each on one H200.", "HSE06 relaxations and searches for lower states under strain, in the DFT code, 3 runs (257 atoms): 503 to 547 s each on one H200.", "r²SCAN relaxation and search for lower states of the perfect supercell, in the DFT code, 2 runs (256 to 512 atoms): 167 to 1,691 s each on 32 vCPUs (AMD EPYC, Intel Xeon).", "r²SCAN relaxation, in the DFT code, 2 runs (257 atoms): 320 to 337 s each on 32 vCPUs (AMD EPYC).", "HSE06 relaxations and searches for lower states under strain of the perfect supercell, in the DFT code (256 atoms): 220 s on one H100.", "DD-r²SCAN relaxation and search for lower states of the perfect supercell, in the DFT code (256 atoms): 83 s on one H200.", "DD-r²SCAN relaxation and search for lower states, in the DFT code (257 atoms): 101 s on one H100.", "DD-r²SCAN relaxation and search for lower states, in the DFT code, 2 runs (257 atoms): 91 to 95 s each on one H200.", "r²SCAN relaxation and search for lower states, in the DFT code, 6 runs (257 to 513 atoms): 320 to 3,282 s each on 32 vCPUs (AMD EPYC, Intel Xeon).", "r²SCAN relaxation and search for lower states of the perfect supercell, in the DFT code, in which at least one calculation stopped for want of memory (512 atoms): 615 s on 32 vCPUs (AMD EPYC).", "r²SCAN relaxation and search for lower states, in the DFT code, in which at least one calculation stopped for want of memory, 3 runs (513 atoms): 692 to 999 s each on 32 vCPUs (AMD EPYC, Intel Xeon)."]}